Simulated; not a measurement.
{"formula": "CmSiBO5", "space_group": "P3_1", "property": "effective masses", "method": {"name": "r²SCAN without spin–orbit coupling or phonons, as the bare bands' conductivity masses, averaged over each edge's carriers at 300 K", "program": "The DFT code and BoltzTraP2 26.3.1"}, "notes": ["A carrier's mass is the harmonic mean over directions.", "The distance to the next band is the least at one k-point, among the states within 0.1 eV of the edge.", "The masses are averaged over magnetic domains.", "A density-of-states mass is that of one band with both spins which would hold as many carriers.", "The moments are held in their order, which a real crystal may have lost at 300 K. Another order, even of nearly the same energy, can halve or double a heavy mass.", "Values are capped at 50 mₑ. A heavier mass is only rough, and the interpolation's noise can make it far too light.", "In reality an actinide's 5f bands are much changed by spin–orbit coupling and by correlation, which are left out, so the figures for any edge that is made of them are only a rough guide.", "The remaining notes are on the crystal's structure and ground state.", "Nearly all the compounds of Cm from which the hull is built are copies of like elements' compounds, so a missing competing phase is likelier than usual.", "The gap in r²SCAN is typically 20 to 30% too narrow, by our tests.", "With spin–orbit coupling a gap in r²SCAN is usually too narrow, so it needn't be nearer the real one than the gap without.", "r²SCAN can choose the wrong magnetic order, or give one to a crystal that really has none."], "caution": "Some of these results are doubtful; see the notes after them.", "structure": {"cell": {"a": 6.807, "c": 6.616}, "sites": [["Cm", "3a", 0.0012, 0.4172, 0], ["Si", "3a", 0.0011, 0.4195, 0.4972], ["B", "3a", 0.1163, 0.1002, 0.3617], ["O", "3a", 0.0682, 0.0128, 0.5648], ["O", "3a", 0.139, 0.3321, 0.3482], ["O", "3a", 0.1476, 0.605, 0.6655], ["O", "3a", 0.3523, 0.1573, 0.3062], ["O", "3a", 0.5227, 0.3877, 0.6667]], "relaxed_in": "r²SCAN", "starting_structure": "a guess, made by putting other elements into another crystal's structure, with its cell estimated from like compounds, by learned potentials and a fit to DFT's volumes"}, "values": {"electron_mass_mₑ": "over 50", "electron_density_of_states_mass_mₑ": 35, "effective_density_of_conduction_states_at_300_K_per_cm3": 5.2e+21, "conduction_bottom_at": "A", "distance_to_the_next_conduction_band_of_its_spin_eV": 0.0, "distance_to_the_conduction_bottom_of_the_other_spin_eV": 0.02, "hole_mass_mₑ": 9.0, "hole_masses_by_direction_mₑ": {"in the ab plane": 11, "along c": 6.7}, "hole_density_of_states_mass_mₑ": 5.9, "effective_density_of_valence_states_at_300_K_per_cm3": 3.6e+20, "valence_top_at": "M", "distance_to_the_next_valence_band_of_its_spin_eV": 0.01, "distance_to_the_valence_top_of_the_other_spin_eV": 0.04}, "ground_state": {"method": "r²SCAN", "program": "dft", "energy_above_hull_meV_per_atom": 0, "magnetic_order": "ferrimagnetic", "kind_of_order_is_decided_in_this_method": false}, "notes_on_the_results": {"notes": ["Electrons, whose edge lies at A: 290 mₑ in all directions. Their density-of-states mass, that of one band with both spins which would hold as many carriers as all their valleys do, is 34.9 mₑ. At the edge's own wavevector, the next band of its spin lies 0.03 eV higher. Among the states within 0.1 eV of the edge, that vertical distance falls to zero. The other spin's edge lies about 0.02 eV higher.", "HSE06 puts the conduction bottom at Γ, so the electrons' masses may differ from these.", "The remaining notes are on the crystal's structure and ground state.", "The magnetic order is undecided, since the lowest states are too close to rank with confidence."], "on_the_method": {"known_error": "We have no test on magnets or on bands as narrow as its electrons' and holes', whose masses depend strongly on the functional, and whose real carriers often hop as small polarons."}}, "run_times": {"this_property": ["r²SCAN single point with band energies, 6 runs (24 atoms, 150 k-points, spin-polarised): from 2.0 min (bands at 307 k-points) to 4.4 min (bands at 320 k-points) on 16 vCPUs, summing to 18 min.", "BoltzTraP2, band interpolation and Boltzmann transport (24 atoms, 32 bands, 380 irreducible k-points): 16 s on 4 vCPUs (Intel Xeon).", "Together these used 4.8 vCPU-hours."]}}